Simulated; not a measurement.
{"series": "Thermal ALD on RhAl(110) from RhH(PF3)4", "what_changes": "the co-reactant", "about": "These values are gathered from the members' own records, and the series may have further members that aren't given here. A pair of members is compared in the methods that have both. The methods disagree on it if two put it in opposite orders, each by more than any stated margin, and it's otherwise too close to tell if one is within that margin. Signs are counted likewise. A percentage is null where the mean size is within the margin. Agreement between methods doesn't show that they're right.", "quantities": [{"quantity": "the width of the film's window of self-limited growth up to 400 °C, in K (25 for each temperature in it)", "methods_and_checks": ["Our own mean-field simulations of thermal ALD on one face of the film, every 25 °C from 50 to 650 °C, with rate constants from plane-wave DFT: rev-vdW-DF2's structures and vibrations, and each functional's single points. Doses are 10 Pa of the precursor for 2 s and 100 Pa of each co-reactant for 10 s. optB88-vdW is close kin to rev-vdW-DF2, and RPBE has no dispersion, which can give a molecule a false barrier to landing. The model has only the film's own surface and buries free carbon only where a quantity says so, so it can miss the decomposition that ends a real window. It assumes that by-products never return, so that an uphill cycle can run, that a dose of Si or B limits itself, and that just one layer of a compound film can react in a cycle, and mixes freely. It also assumes that H and a co-reactant's own species don't crowd the precursor's, though in DFT's layers they do. Many windows rest on that, so a note gives rev-vdW-DF2's value with shared crowding where it differs. Each cycle has its own list of steps, whose choice can change a carbon-bearing precursor's growth hundreds of times, and decide whether there is any. A full layer can jam, since a step's products need their whole size in it, which can give a false lack of growth. Growth can be very sensitive to those sizes: making one residue 7% smaller cut one cycle's a hundredfold, and giving fragments that differ only in H their own sizes, in place of one, moved some onsets by over 200 K, in several functionals alike. Growth counts as the film's where it's near its composition, the precursor doesn't go on depositing with its residues, and no one foreign solid stays favoured, with over one atom a nm² of its foreign elements on the face, through all the doses (in unlimited growth, the precursor's) of the last cycle, or of most of the last ones where they swing. One usually is after some dose, so a real film may be impure. Growth doesn't count as self-limited where a longer dose of the precursor, or of a co-reactant with Al or Zn, was found to raise the deposit steeply, to several layers. All four functionals put every checked deposition from a halide, a carbonyl or RuO4 too far uphill, by about half of its enthalpy's mean size, so a lack of growth, or etching, may be false even where they agree. This model missed our pass mark against published processes (70% of each outcome right, and temperatures within 50 K, better than guessing their median and 75% in order). So did an earlier version, whose cases guided its changes. It ran at its own doses, on flat faces, and is fitted to no case, but wasn't built blind to any. Growth counted, self-limited or not, at any temperature that the paper tried, unless one foreign solid stayed favoured. The figures are rev-vdW-DF2's. Its new cases are too few for a pass. Of 6 processes that grew the metal, it grew it in 3, but all of those are just old cases with one more dose. In 6 that grew an oxide or a nitride, it grew no metal, but nothing else either. For 7 precursors, its temperatures of decomposition were a mean 219 K from the published ones (42% of the absolute temperature; +162 K with its sign), or 120 K (23%; +40 K) if their carbon can become graphite, against 85 K for guessing their median. Many of the published ones are only upper bounds, and one is disputed. On the old cases, which are no test of the changes, it grew the metal in 19 of the 24 that did (RPBE in 4, and rev-vdW-DF2 in 2 if every adsorbate crowds every other), and wrongly in 3 of the 11 that didn't. It was off by 78 K (16%; +58 K) in 18 lowest reported temperatures of growth, against 47 K for guessing, and by 267 K (50%; +255 K) in 8 of decomposition, or 126 K (24%; +37 K) with graphite, against 86 K. Temperatures outside 50 to 650 °C count as those ends, and without graphite 9 of the 15 precursors didn't decompose below 650 °C. Most of the processes that grew the metal burn the ligands of Ru, Rh or Ir, and none confirms the model's growth from a chloride, or of a silicide or an aluminide. The model also missed our pass mark on published processes for Co, Cu, Ni, Pt, W and four nitrides, with no silicide or aluminide among them. They were listed beforehand, but the model was then changed after runs on closely related cycles, and a few weren't calculated. In rev-vdW-DF2 it grew the metal in 13 of 15 that did (7 if every adsorbate crowds every other, and 4 in RPBE), though two of those were only a Cu precursor's own decomposition. The count stayed at 13 until more of nitrogen's steps were added, which made it 14, but that came after these results had been seen, so the gain is no test. It grew the metal in just 2 of 12 more that had been set aside as poorer tests. It grew a conducting nitride in 2 of 10 that did, and only from 450 °C. Of 28 that gave an oxide, another nitride or nothing, it wrongly grew the conductor in 11 (4 with that crowding), and nothing in 14. With O₂ or O₃ as the only co-reactant, all 12 processes of Co, Cu, Ni and W really gave oxides, but it gave the metal in 7. It was off by a mean 122 K (23% of the absolute temperature; +89 K with its sign) in 11 lowest reported temperatures of growth, most of all on the nitrides, against 79 K for guessing their median. In 11 temperatures of decomposition, many only bounds and none on Cu or Ni, it was off by 264 K (51%; +264 K), or 135 K (26%; +84 K) with graphite, against 66 K. Those figures count as 650 °C the 2 that didn't grow below that, and the 7 that didn't decompose (1 with graphite)."], "members": [{"member": "Al(C2H5)3", "note": "Any metal from the precursor by itself grows at this compound face's rates, though it would soon cover the face, so such growth may be false. AlF3 leaves as fast as its vapour pressure in the model allows at 375 °C in rev-vdW-DF2; 425 °C in optB88-vdW. That rate is an upper bound, and the pressure can be several powers of ten off, so any etching, onset or end of growth there is unsure. Near or below the simulated amounts of AlF*, DFT's layers rebuild the face or react, so their saturation is unsure, and a real face may go on reacting.", "rev-vdW-DF2": 0.0, "r²SCAN+rVV10": 0.0, "optB88-vdW": 0.0, "RPBE": 0.0}, {"member": "Al(CH3)2Cl and then H2", "note": "Any metal from the precursor by itself grows at this compound face's rates, though it would soon cover the face, so such growth may be false. AlF3 leaves as fast as its vapour pressure in the model allows at 375 °C in rev-vdW-DF2; 425 °C in optB88-vdW. That rate is an upper bound, and the pressure can be several powers of ten off, so any etching, onset or end of growth there is unsure. Growth counts as self-limited at 575 to 650 °C in r²SCAN+rVV10, though it's unlimited at a lower temperature. Only thresholds tell the two apart, so it may still rise in step with the dose.", "rev-vdW-DF2": 0.0, "r²SCAN+rVV10": 0.0, "optB88-vdW": 0.0, "RPBE": 0.0}, {"member": "Al(CH3)3", "note": "Any metal from the precursor by itself grows at this compound face's rates, though it would soon cover the face, so such growth may be false. AlF3 leaves as fast as its vapour pressure in the model allows at 375 °C in rev-vdW-DF2; 425 °C in optB88-vdW. That rate is an upper bound, and the pressure can be several powers of ten off, so any etching, onset or end of growth there is unsure.", "rev-vdW-DF2": 0.0, "r²SCAN+rVV10": 0.0, "optB88-vdW": 0.0, "RPBE": 0.0}, {"member": "Al(CH3)3 and then H2", "note": "Any metal from the precursor by itself grows at this compound face's rates, though it would soon cover the face, so such growth may be false. AlF or AlF3 leaves as fast as its vapour pressure in the model allows at 375 °C in rev-vdW-DF2; 425 to 450 °C in r²SCAN+rVV10; 275 and 425 °C in optB88-vdW. That rate is an upper bound, and the pressure can be several powers of ten off, so any etching, onset or end of growth there is unsure.", "rev-vdW-DF2": 0.0, "r²SCAN+rVV10": 0.0, "optB88-vdW": 0.0, "RPBE": 0.0}, {"member": "Al(CH3CH(CH2)CH3)3", "note": "Any metal from the precursor by itself grows at this compound face's rates, though it would soon cover the face, so such growth may be false. AlF3 leaves as fast as its vapour pressure in the model allows at 375 °C in rev-vdW-DF2; 425 °C in optB88-vdW. That rate is an upper bound, and the pressure can be several powers of ten off, so any etching, onset or end of growth there is unsure. Near or below the simulated amounts of AlF*, DFT's layers rebuild the face or react, so their saturation is unsure, and a real face may go on reacting.", "rev-vdW-DF2": 0.0, "r²SCAN+rVV10": 0.0, "optB88-vdW": 0.0, "RPBE": 0.0}, {"member": "Al(N(CH3)2)3 and then H2", "note": "Any metal from the precursor by itself grows at this compound face's rates, though it would soon cover the face, so such growth may be false. AlF or AlF3 leaves as fast as its vapour pressure in the model allows at 375 °C in rev-vdW-DF2; 425 to 475 °C in r²SCAN+rVV10; 425 °C in optB88-vdW. That rate is an upper bound, and the pressure can be several powers of ten off, so any etching, onset or end of growth there is unsure.", "rev-vdW-DF2": 0.0, "r²SCAN+rVV10": 0.0, "optB88-vdW": 0.0, "RPBE": 0.0}, {"member": "AlCl3 and then H2", "note": "Any metal from the precursor by itself grows at this compound face's rates, though it would soon cover the face, so such growth may be false. AlCl2F or AlF3 leaves as fast as its vapour pressure in the model allows at 375 °C in rev-vdW-DF2; 175 and 525 to 575 °C in r²SCAN+rVV10; 150 and 425 to 450 °C in optB88-vdW. That rate is an upper bound, and the pressure can be several powers of ten off, so any etching, onset or end of growth there is unsure. Growth counts as self-limited at 625 to 650 °C in r²SCAN+rVV10, though it's unlimited at a lower temperature. Only thresholds tell the two apart, so it may still rise in step with the dose.", "rev-vdW-DF2": 0.0, "r²SCAN+rVV10": 0.0, "optB88-vdW": 0.0, "RPBE": 0.0}, {"member": "AlH(CH3)2", "note": "Any metal from the precursor by itself grows at this compound face's rates, though it would soon cover the face, so such growth may be false. AlF3 leaves as fast as its vapour pressure in the model allows at 375 °C in rev-vdW-DF2; 425 °C in optB88-vdW. That rate is an upper bound, and the pressure can be several powers of ten off, so any etching, onset or end of growth there is unsure.", "rev-vdW-DF2": 0.0, "r²SCAN+rVV10": 0.0, "optB88-vdW": 0.0, "RPBE": 0.0}, {"member": "AlH3(N(CH3)3)", "note": "Any metal from the precursor by itself grows at this compound face's rates, though it would soon cover the face, so such growth may be false. AlF or AlF3 leaves as fast as its vapour pressure in the model allows at 275 and 375 °C in rev-vdW-DF2; 425 °C in optB88-vdW. That rate is an upper bound, and the pressure can be several powers of ten off, so any etching, onset or end of growth there is unsure. Near or below the simulated amounts of AlF*, DFT's layers rebuild the face or react, so their saturation is unsure, and a real face may go on reacting.", "rev-vdW-DF2": 0.0, "r²SCAN+rVV10": 0.0, "optB88-vdW": 0.0, "RPBE": 0.0}, {"member": "AlI3 and then H2", "note": "Any metal from the precursor by itself grows at this compound face's rates, though it would soon cover the face, so such growth may be false. AlF3 or AlFI2 leaves as fast as its vapour pressure in the model allows at 375 °C in rev-vdW-DF2; 175 °C in r²SCAN+rVV10; 425 °C in optB88-vdW. That rate is an upper bound, and the pressure can be several powers of ten off, so any etching, onset or end of growth there is unsure. Growth counts as self-limited at 575 to 650 °C in r²SCAN+rVV10, though it's unlimited at a lower temperature. Only thresholds tell the two apart, so it may still rise in step with the dose.", "rev-vdW-DF2": 0.0, "r²SCAN+rVV10": 0.0, "optB88-vdW": 0.0, "RPBE": 0.0}], "agreement": {"margin": 25.0, "all methods but RPBE": {"on_each_member's_sign": {"agree": 0, "disagree": 0, "too_close_to_tell": 10}, "on_each_pair's_order": {"agree": 0, "disagree": 0, "too_close_to_tell": 45}}, "all methods": {"on_each_member's_sign": {"agree": 0, "disagree": 0, "too_close_to_tell": 10}, "on_each_pair's_order": {"agree": 0, "disagree": 0, "too_close_to_tell": 45}}, "r²SCAN+rVV10 against rev-vdW-DF2": {"on_each_member's_sign": {"agree": 0, "disagree": 0, "too_close_to_tell": 10}, "on_each_pair's_order": {"agree": 0, "disagree": 0, "too_close_to_tell": 45}, "mean_difference": 0.0, "mean_absolute_difference_as_percent_of_the_mean_size": null, "mean_absolute_difference_in_changes_between_members_as_percent_of_their_mean_size": null}, "optB88-vdW against rev-vdW-DF2": {"on_each_member's_sign": {"agree": 0, "disagree": 0, "too_close_to_tell": 10}, "on_each_pair's_order": {"agree": 0, "disagree": 0, "too_close_to_tell": 45}, "mean_difference": 0.0, "mean_absolute_difference_as_percent_of_the_mean_size": null, "mean_absolute_difference_in_changes_between_members_as_percent_of_their_mean_size": null}, "RPBE against rev-vdW-DF2": {"on_each_member's_sign": {"agree": 0, "disagree": 0, "too_close_to_tell": 10}, "on_each_pair's_order": {"agree": 0, "disagree": 0, "too_close_to_tell": 45}, "mean_difference": 0.0, "mean_absolute_difference_as_percent_of_the_mean_size": null, "mean_absolute_difference_in_changes_between_members_as_percent_of_their_mean_size": null}}}]}